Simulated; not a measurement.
{"formula": "Sr3Si4P6", "space_group": "P2_1/m", "property": "band gap", "method": {"name": "HSE06, without phonons or spin–orbit coupling, but for the values that name the coupling", "program": "dft", "known_error": "In our tests on 150 semiconductors to which it gave 1 to 4 eV, HSE06 missed the measured gap by 0.3 eV on average, and was up to about 1 eV too narrow in ionic ones."}, "notes": ["Coordinates of k are in the reciprocal axes of the conventional cell."], "values": {"band_gap_eV": 1.2, "gap_type": "direct", "valence_top_at": "zone-boundary point k = (0, 0, 0.5)", "conduction_bottom_at": "zone-boundary point k = (0, 0, 0.5)", "least_direct_gap_eV": 1.2, "band_gap_with_spin_orbit_eV": 1.2}, "structure": {"cell": {"a": 7.423, "b": 7.205, "c": 11.153, "beta": 99.62}, "sites": [["Sr", "2e", 0.0025, 0.25, 0.0119], ["Sr", "2e", 0.4143, 0.25, 0.6546], ["Sr", "2e", 0.9087, 0.25, 0.6413], ["Si", "2e", 0.3217, 0.25, 0.3054], ["Si", "2e", 0.8312, 0.25, 0.3061], ["Si", "4f", 0.4765, 0.5773, 0.9067], ["P", "2e", 0.1083, 0.25, 0.428], ["P", "2e", 0.6049, 0.25, 0.4237], ["P", "4f", 0.1957, 0.0011, 0.8151], ["P", "4f", 0.2879, 0.5009, 0.1842]], "relaxed_in": "r²SCAN", "starting_structure": "a guess, made by putting other elements into another crystal's structure, and relaxing or resizing it with learned potentials"}, "ground_state": {"method": "r²SCAN", "program": "dft", "energy_above_hull_meV_per_atom": 3, "band_gap_eV": 0.8, "magnetic_order": "none"}, "notes_on_the_results": {"notes": ["Spin–orbit coupling doesn't change the gap in r²SCAN on this structure, and so is taken not to change HSE06's."]}, "run_times": {"this_property": ["HSE06 single point with band energies (26 atoms, 24 k-points, bands at 6 k-points): 31 s on 32 vCPUs (AMD EPYC).", "r²SCAN+SOC single point with band energies (26 atoms, 24 k-points, with a search for the band edges over many further k-points): 35 s on 16 vCPUs (AMD EPYC).", "Together these used 26 vCPU-minutes.", "Of these, the runs added for a study of the band edges with spin–orbit coupling (methods run: r²SCAN+SOC) used 9.3 vCPU-minutes.", "A calculation may also rest on runs that weren't added for it."]}}